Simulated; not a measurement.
{"formula": "Gd6MnSi2S14", "space_group": "P3", "property": "band gap", "method": {"name": "HSE06, without phonons or spin–orbit coupling", "program": "dft", "known_error": "In our tests on 44 magnetic insulators of 3d metals, HSE06 missed the measured gap, mostly an edge of absorption, by 0.7 eV on average, and was usually too wide."}, "notes": ["Whether the gap is direct is judged in the zone of the magnetic cell, which is twice as large as the crystal's primitive cell and folds its bands.", "Excitations within a partly filled d shell can absorb light far below this gap.", "HSE06 with spin–orbit coupling isn't set up here for magnets.", "The remaining notes are on the crystal's structure and ground state.", "r²SCAN can choose the wrong magnetic order, or give one to a crystal that really has none."], "structure": {"cell": {"a": 9.972, "c": 5.673}, "sites": [["Gd", "3d", 0.1271, 0.3571, 0], ["Gd", "3d", 0.3579, 0.2312, 0.5055], ["Mn", "1a", 0, 0, 0.2742], ["Si", "1b", "1/3", "2/3", 0.4114], ["Si", "1c", "2/3", "1/3", 0.919], ["S", "1b", "1/3", "2/3", 0.7807], ["S", "1c", "2/3", "1/3", 0.2876], ["S", "3d", 0.0876, 0.2483, 0.5186], ["S", "3d", 0.1086, 0.5861, 0.2658], ["S", "3d", 0.2482, 0.1586, 0.0357], ["S", "3d", 0.522, 0.109, 0.7717]], "relaxed_in": "r²SCAN", "starting_structure": "a guess, made by putting other elements into another crystal's structure, and relaxing or resizing it with learned potentials"}, "values": {"band_gap_eV": 2.5, "gap_type": "indirect", "least_direct_gap_eV": 2.59, "band_gap_with_spin_orbit_eV": null}, "ground_state": {"method": "r²SCAN", "program": "dft", "energy_above_hull_meV_per_atom": 0, "band_gap_eV": 1.64, "magnetic_order": "antiferromagnetic"}, "run_times": {"this_property": ["HSE06 single point with band energies (46 atoms, 9 k-points, bands at 3 k-points, spin-polarised): 2.5 min on 32 vCPUs (Intel Xeon)."]}}